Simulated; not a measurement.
{"series": "Guests on sites of Ti at the stacking fault on (0 0 1), with a shift of 1/4[1 1 0] in C54 TiSi2", "what_changes": "the guest", "about": "These values are gathered from the members' own records, and the series may have further members that aren't given here. A pair of members is compared in the methods that have both. The methods disagree on it if two put it in opposite orders, each by more than any stated margin, and it's otherwise too close to tell if one is within that margin. Signs are counted likewise. A percentage is null where the mean size is within the margin. Agreement between methods doesn't show that they're right.", "quantities": [{"quantity": "the segregation energy on the site nearest the fault's middle, in eV", "methods_and_checks": ["Each energy is against a site far from the fault, and is negative where the fault binds the guest. r²SCAN relaxed a member in the DFT code, with plane waves and PAW, and any other functional is a single point on that structure, scaled to its own volume but for HSE06 and TASK. These segregation energies haven't been checked against measurements."], "members": [{"member": "a vacancy of Ti", "r2SCAN": 0.03, "PBEsol": 0.012, "RPBE": 0.033}, {"member": "Mg on a site of Ti", "r2SCAN": -0.159, "PBEsol": -0.169, "RPBE": -0.152}, {"member": "Al on a site of Ti", "r2SCAN": -0.18, "PBEsol": -0.191, "RPBE": -0.175}, {"member": "Si on a site of Ti", "note": "The guest lies 0.67 Å off its site at the reference, and not every direction was tried at each site. ", "r2SCAN": -0.309, "PBEsol": -0.282, "RPBE": -0.267}, {"member": "Sc on a site of Ti", "r2SCAN": -0.025, "PBEsol": -0.025, "RPBE": -0.025}, {"member": "V on a site of Ti", "r2SCAN": -0.012, "PBEsol": -0.014, "RPBE": -0.012}, {"member": "Cr on a site of Ti", "r2SCAN": -0.037, "PBEsol": -0.042, "RPBE": -0.035}, {"member": "Mn on a site of Ti", "note": "In PBEsol the largest moments at the main sites are 0, 0, 0 and 0 μB, unlike r²SCAN's, so its energies are of another magnetic state. In RPBE the largest moments at the main sites are 1.28, 1.31, 1.38 and 1.21 μB, unlike r²SCAN's, so its energies are of another magnetic state.", "r2SCAN": -0.065, "PBEsol": -0.051, "RPBE": -0.052}, {"member": "Fe on a site of Ti", "note": "In PBEsol the largest moments at the main sites are 0, 0, 0 and 0 μB, unlike r²SCAN's, so its energies are of another magnetic state. In RPBE the largest moments at the main sites are 1.1, 1.07, 1.14 and 1.01 μB, unlike r²SCAN's, so its energies are of another magnetic state.", "r2SCAN": -0.082, "PBEsol": -0.087, "RPBE": -0.076}, {"member": "Co on a site of Ti", "r2SCAN": -0.11, "PBEsol": -0.12, "RPBE": -0.102}, {"member": "Ni on a site of Ti", "r2SCAN": -0.137, "PBEsol": -0.149, "RPBE": -0.129}, {"member": "Ga on a site of Ti", "r2SCAN": -0.285, "PBEsol": -0.285, "RPBE": -0.268}, {"member": "Ge on a site of Ti", "r2SCAN": -0.295, "PBEsol": -0.271, "RPBE": -0.233}, {"member": "Zr on a site of Ti", "r2SCAN": -0.05, "PBEsol": -0.044, "RPBE": -0.043}, {"member": "Nb on a site of Ti", "r2SCAN": -0.052, "PBEsol": -0.048, "RPBE": -0.045}, {"member": "Mo on a site of Ti", "r2SCAN": -0.079, "PBEsol": -0.079, "RPBE": -0.071}, {"member": "Ru on a site of Ti", "r2SCAN": -0.146, "PBEsol": -0.15, "RPBE": -0.13}, {"member": "Pd on a site of Ti", "r2SCAN": -0.228, "PBEsol": -0.232, "RPBE": -0.207}, {"member": "Hf on a site of Ti", "r2SCAN": -0.044, "PBEsol": -0.041, "RPBE": -0.043}, {"member": "Ta on a site of Ti", "r2SCAN": -0.057, "PBEsol": -0.054, "RPBE": -0.052}, {"member": "W on a site of Ti", "r2SCAN": -0.09, "PBEsol": -0.089, "RPBE": -0.082}, {"member": "Pt on a site of Ti", "r2SCAN": -0.275, "PBEsol": -0.277, "RPBE": -0.248}], "agreement": {"margin": 0.01, "all methods": {"on_each_member's_sign": {"agree": 22, "disagree": 0}, "on_each_pair's_order": {"agree": 207, "disagree": 1, "too_close_to_tell": 23}}, "PBEsol against r2SCAN": {"on_each_member's_sign": {"agree": 22, "disagree": 0}, "on_each_pair's_order": {"agree": 209, "disagree": 0, "too_close_to_tell": 22}, "mean_difference": -4.55e-05, "mean_absolute_difference_as_percent_of_the_mean_size": 6.0, "mean_absolute_difference_in_changes_between_members_as_percent_of_their_mean_size": 10.2}, "RPBE against r2SCAN": {"on_each_member's_sign": {"agree": 22, "disagree": 0}, "on_each_pair's_order": {"agree": 210, "disagree": 1, "too_close_to_tell": 20}, "mean_difference": 0.0124, "mean_absolute_difference_as_percent_of_the_mean_size": 9.9, "mean_absolute_difference_in_changes_between_members_as_percent_of_their_mean_size": 12.2}}}, {"quantity": "the segregation energy on the next site, 3.2 Å from the fault's middle, in eV", "methods_and_checks": ["Each energy is against a site far from the fault, and is negative where the fault binds the guest. r²SCAN relaxed a member in the DFT code, with plane waves and PAW, and any other functional is a single point on that structure, scaled to its own volume but for HSE06 and TASK. These segregation energies haven't been checked against measurements."], "members": [{"member": "a vacancy of Ti", "r2SCAN": 0.029, "PBEsol": 0.017, "RPBE": 0.033}, {"member": "Mg on a site of Ti", "r2SCAN": -0.13, "PBEsol": -0.131, "RPBE": -0.125}, {"member": "Al on a site of Ti", "r2SCAN": -0.148, "PBEsol": -0.149, "RPBE": -0.143}, {"member": "Si on a site of Ti", "note": "The guest lies 0.67 Å off its site at the reference, and not every direction was tried at each site. ", "r2SCAN": -0.283, "PBEsol": -0.247, "RPBE": -0.251}, {"member": "Sc on a site of Ti", "r2SCAN": -0.051, "PBEsol": -0.048, "RPBE": -0.048}, {"member": "V on a site of Ti", "r2SCAN": 0.013, "PBEsol": 0.012, "RPBE": 0.013}, {"member": "Cr on a site of Ti", "r2SCAN": 0.006, "PBEsol": 0.004, "RPBE": 0.007}, {"member": "Mn on a site of Ti", "note": "In PBEsol the largest moments at the main sites are 0, 0, 0 and 0 μB, unlike r²SCAN's, so its energies are of another magnetic state. In RPBE the largest moments at the main sites are 1.28, 1.31, 1.38 and 1.21 μB, unlike r²SCAN's, so its energies are of another magnetic state.", "r2SCAN": -0.02, "PBEsol": 0.005, "RPBE": -0.001}, {"member": "Fe on a site of Ti", "note": "In PBEsol the largest moments at the main sites are 0, 0, 0 and 0 μB, unlike r²SCAN's, so its energies are of another magnetic state. In RPBE the largest moments at the main sites are 1.1, 1.07, 1.14 and 1.01 μB, unlike r²SCAN's, so its energies are of another magnetic state.", "r2SCAN": -0.032, "PBEsol": -0.021, "RPBE": -0.02}, {"member": "Co on a site of Ti", "r2SCAN": -0.045, "PBEsol": -0.05, "RPBE": -0.043}, {"member": "Ni on a site of Ti", "r2SCAN": -0.074, "PBEsol": -0.078, "RPBE": -0.07}, {"member": "Ga on a site of Ti", "r2SCAN": -0.228, "PBEsol": -0.221, "RPBE": -0.219}, {"member": "Ge on a site of Ti", "r2SCAN": -0.296, "PBEsol": -0.26, "RPBE": -0.244}, {"member": "Zr on a site of Ti", "r2SCAN": -0.071, "PBEsol": -0.065, "RPBE": -0.063}, {"member": "Nb on a site of Ti", "r2SCAN": -0.045, "PBEsol": -0.041, "RPBE": -0.038}, {"member": "Mo on a site of Ti", "r2SCAN": -0.042, "PBEsol": -0.042, "RPBE": -0.036}, {"member": "Ru on a site of Ti", "r2SCAN": -0.072, "PBEsol": -0.075, "RPBE": -0.065}, {"member": "Pd on a site of Ti", "r2SCAN": -0.14, "PBEsol": -0.139, "RPBE": -0.129}, {"member": "Hf on a site of Ti", "r2SCAN": -0.063, "PBEsol": -0.059, "RPBE": -0.061}, {"member": "Ta on a site of Ti", "r2SCAN": -0.05, "PBEsol": -0.047, "RPBE": -0.046}, {"member": "W on a site of Ti", "r2SCAN": -0.053, "PBEsol": -0.052, "RPBE": -0.047}, {"member": "Pt on a site of Ti", "r2SCAN": -0.163, "PBEsol": -0.162, "RPBE": -0.148}], "agreement": {"margin": 0.01, "all methods": {"on_each_member's_sign": {"agree": 20, "disagree": 0, "too_close_to_tell": 2}, "on_each_pair's_order": {"agree": 199, "disagree": 0, "too_close_to_tell": 32}}, "PBEsol against r2SCAN": {"on_each_member's_sign": {"agree": 20, "disagree": 0, "too_close_to_tell": 2}, "on_each_pair's_order": {"agree": 202, "disagree": 0, "too_close_to_tell": 29}, "mean_difference": 0.00495, "mean_absolute_difference_as_percent_of_the_mean_size": 8.1, "mean_absolute_difference_in_changes_between_members_as_percent_of_their_mean_size": 12.5}, "RPBE against r2SCAN": {"on_each_member's_sign": {"agree": 20, "disagree": 0, "too_close_to_tell": 2}, "on_each_pair's_order": {"agree": 203, "disagree": 0, "too_close_to_tell": 28}, "mean_difference": 0.00973, "mean_absolute_difference_as_percent_of_the_mean_size": 10.4, "mean_absolute_difference_in_changes_between_members_as_percent_of_their_mean_size": 11.0}}}]}